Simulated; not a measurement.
{"subject": "Diffusion of Mg along the (11-21)[1-100] symmetric tilt boundary of Ru (hcp)", "series": ["Solutes and the host's own atoms diffusing along the (11-21)[1-100] symmetric tilt boundary of Ru (hcp), in which the moving element changes", "Diffusion of Mg along grain boundaries of Ru (hcp), in which the boundary changes", "Diffusion of Mg along the (11-21)[1-100] symmetric tilt boundary of metals, in which the host changes"], "method": "Plane-wave PAW r²SCAN, at a cutoff of 450 eV, with no spin–orbit coupling, zero-point energy, tunnelling or entropy. The periodic cell has 160 sites and one defect, 9.4 Å from its images. Its size is fixed, as are the atoms at its second boundary, 12.9 Å away. The perfect crystal's cell has 96 sites, and meshes that are about as dense. A learned potential proposed the defect's forms and the hops between them, some of several atoms at once, within about 4.5 Å of the boundary. An optimiser of ours then relaxed on r²SCAN's forces the forms that might be lowest, and the forms and saddles of the lowest routes, aiming at 0.03 eV/Å, on 5 k-points and with a Gaussian smearing of 0.25 eV. Those runs had no spin. Hops in which atoms pass from site to site in a ring round the cell were left out. Each relaxed hop was traced from end to end, in steps that move no atom by more than about 1 Å, so a short one may have no points but its ends and its top. No frequencies were calculated. Each energy is a single point on 29 k-points, with a search for lower electronic states, extrapolated from a smearing of 0.15 eV. There the program solves a few k-points and interpolates to the rest, and the search's trials take a coarser mesh. The other methods are such single points on r²SCAN's deciding structures, on 29 k-points, scaled to their own volume of Ru: PBEsol (360 eV, lengths × 0.9954) and RPBE (360 eV, lengths × 1.0116). Lengths, charges and moments are r²SCAN's. A route is a chain of hops that carries Mg on without end, at least partly along the named direction, and its migration barrier is its highest point over that defect's lowest form. A guest and its vacancy or extra atom travel together, within about half the cell's width, so routes on which they part are left out. Each activation energy counts from the lowest state in its own cell, so where the boundary binds the mover it can have a higher one than the crystal and still carry more. An activation energy adds the cost of forming that defect from the lowest state of Mg in the same cell, with the host's atoms taken from or given to the perfect crystal.", "known_errors": "In random cases without a gap, a second search, twice as hard and on another potential, changed the easiest direction's value by 0.03 eV on average (2% of the mean value), and by over 0.1 eV in 4 of 32, and the other direction's by 0.02 eV on average (1% of the mean value), and by over 0.1 eV in 3 of 32. In tests, mostly of metals' grain boundaries, a new search in a cell of about twice the area changed the easiest direction's value by 0.15 eV on average (8% of the mean value), and by over 0.1 eV in 7 of 12, and the other direction's by 0.13 eV on average (6% of the mean value), and by over 0.1 eV in 3 of 11. One ordered boundary or interface at 0 K isn't a real one, which is more disordered and has many routes.", "lab_check": "This sort missed its lab check, of activation energies in metals. Differences between guests in one metal were off by 0.41 eV, or 148% of their measured size. Differences between metals' self-diffusion were off by 0.50 eV, or 54% of their measured size. Most guests' measurements are of the triple product, which includes segregation, and were compared with the route's top over the guest in the perfect crystal. The median of three of our higher-energy boundaries stood for a polycrystal. Each was taken in its easiest direction, though a real polycrystal needs the harder ones too.", "clean_boundary": {"method": "r²SCAN", "crystal": "hcp", "disorientation_deg": 35.21, "energy_J_m2": 0.995, "excess_volume_A": 0.05, "work_of_separation_J_m2": 6.13, "roomiest_hole_radius_A": 1.89, "roomiest_hole_radius_in_the_bulk_A": 1.89, "repeat_in_coincidence_cells": 1, "found_by": "A search of 2,897 trials on interatomic potentials, ranked by the learned PET-MAD, varied the grains' slide, the boundary's number of atoms and its repeat, at the crystal's composition. r²SCAN relaxed the lowest candidates, and this is the lowest of those that ended soundly, or the simplest that ties with it."}, "in_the_perfect_crystal": [{"defect": "Mg on a site", "searched": {"PET-MAD": {"starts": 5, "forms": 1}, "r²SCAN": {"forms": 1}}, "forms": [{"form": "A", "Mg": {"neighbours_A": {"Ru": [2.69, 2.69, 2.69, 2.69, 2.69, 2.69, 2.74, 2.74, 2.74, 2.74, 2.74, 2.74]}, "next_atom_beyond_those_A": 3.77, "Voronoi_volume_A3": 14.1, "from_the_nearest_Ru_site_A": 0.0, "Bader_charge_e": 1.6}, "over_the_lowest_form_eV": {"r²SCAN": 0.0}}], "lowest_form_over_the_lowest_state_of_Mg_here_eV": {"r²SCAN": 0.0, "PBEsol": 0.0, "RPBE": 0.0}}, {"defect": "Mg in place of Ru, with one Ru vacancy", "searched": {"PET-MAD": {"starts": 40, "forms": 9, "paths": 32}, "r²SCAN": {"forms": 5, "paths": 3, "further_tops_looked_at": 1}}, "forms": [{"form": "A", "Mg": {"neighbours_A": {"Ru": [2.64, 2.65, 2.68, 2.68, 2.73, 2.73, 2.73, 2.78, 2.79, 2.8, 2.81]}, "next_atom_beyond_those_A": 3.66, "Voronoi_volume_A3": 15.7, "from_the_nearest_Ru_site_A": 0.15, "Bader_charge_e": 1.59}, "emptiest_Ru_site_before_it_was_emptied": {"neighbours_A": {"Ru": [2.64, 2.64, 2.64, 2.64, 2.64, 2.64, 2.7, 2.7, 2.7, 2.7, 2.7, 2.7]}, "next_atom_beyond_those_A": 3.78, "Voronoi_volume_A3": 13.5}, "nearest_atom_to_that_site_now_A": 2.5, "Mg_to_that_A": 2.5, "over_the_lowest_form_eV": {"r²SCAN": 0.0}}, {"form": "B", "Mg": {"neighbours_A": {"Ru": [2.66, 2.66, 2.68, 2.68, 2.69, 2.72, 2.74, 2.74, 2.78, 2.79, 2.87]}, "next_atom_beyond_those_A": 3.66, "Voronoi_volume_A3": 15.6, "from_the_nearest_Ru_site_A": 0.12, "Bader_charge_e": 1.58}, "emptiest_Ru_site_before_it_was_emptied": {"neighbours_A": {"Ru": [2.64, 2.64, 2.64, 2.64, 2.64, 2.64, 2.7, 2.7, 2.7, 2.7, 2.7, 2.7]}, "next_atom_beyond_those_A": 3.78, "Voronoi_volume_A3": 13.5}, "nearest_atom_to_that_site_now_A": 2.59, "Mg_to_that_A": 2.59, "over_the_lowest_form_eV": {"r²SCAN": 0.07}}, {"form": "C", "Mg": {"neighbours_A": {"Ru": [2.69, 2.69, 2.69, 2.69, 2.69, 2.69, 2.73, 2.74, 2.74, 2.74, 2.74, 2.75]}, "next_atom_beyond_those_A": 3.76, "Voronoi_volume_A3": 14.1, "from_the_nearest_Ru_site_A": 0.0, "Bader_charge_e": 1.59}, "emptiest_Ru_site_before_it_was_emptied": {"neighbours_A": {"Ru": [2.64, 2.64, 2.64, 2.64, 2.64, 2.64, 2.7, 2.7, 2.7, 2.7, 2.7, 2.7]}, "next_atom_beyond_those_A": 3.78, "Voronoi_volume_A3": 13.5}, "nearest_atom_to_that_site_now_A": 2.61, "Mg_to_that_A": 4.68, "over_the_lowest_form_eV": {"r²SCAN": 0.22}}], "lowest_form_over_the_lowest_state_of_Mg_here_eV": {"r²SCAN": 2.55, "PBEsol": 2.73, "RPBE": 2.38}, "main_hops": [{"hop": 1, "between_forms": ["B", "B"], "atoms_that_move_A": [["Mg", 2.47]], "Mg_at_the_top": {"neighbours_A": {"Ru": [2.43, 2.48, 2.49, 2.56, 2.89, 2.89, 2.89, 2.89]}, "next_atom_beyond_those_A": 3.48, "Voronoi_volume_A3": 17.4, "Bader_charge_e": 1.58}, "top_over_its_two_ends_eV": {"r²SCAN": [0.76, 0.76]}, "top_over_the_lowest_form_eV": {"r²SCAN": 0.83}}, {"hop": 2, "between_forms": ["B", "B"], "atoms_that_move_A": [["Ru", 2.77]], "Ru_at_the_top": {"neighbours_A": {"Ru": [2.37, 2.45, 2.45, 2.82, 2.82, 2.82, 2.82], "Mg": [2.58]}, "next_atom_beyond_those_A": 3.48, "Voronoi_volume_A3": 16.9, "Bader_charge_e": -0.11}, "top_over_its_two_ends_eV": {"r²SCAN": [2.22, 2.22]}, "top_over_the_lowest_form_eV": {"r²SCAN": 2.3}}, {"hop": 3, "between_forms": ["B", "C"], "atoms_that_move_A": [["Ru", 2.62]], "Ru_at_the_top": {"neighbours_A": {"Ru": [2.4, 2.44, 2.44, 2.53, 2.81, 2.81, 2.83, 2.83]}, "next_atom_beyond_those_A": 3.47, "Voronoi_volume_A3": 16.8, "Bader_charge_e": 0.06}, "top_over_its_two_ends_eV": {"r²SCAN": [2.27, 2.12]}, "top_over_the_lowest_form_eV": {"r²SCAN": 2.34}}], "lowest_route_in_any_direction": {"hops_in_a_repeat": 5, "repeat_A": 2.7, "highest_hop": 3, "migration_barrier_eV": {"r²SCAN": 2.34, "PBEsol": 2.43, "RPBE": 2.16}}}, {"defect": "Mg as an interstitial, or on a site beside an interstitial Ru atom", "not_calculated": "The learned potential put this defect's forms, and any routes that it found, over 1 eV above another's."}], "at_the_boundary": [{"defect": "Mg on a site", "searched": {"PET-MAD": {"starts": 23, "forms": 7}, "r²SCAN": {"forms": 3}}, "forms": [{"form": "A", "Mg": {"height_A": 1.29, "neighbours_A": {"Ru": [2.59, 2.59, 2.62, 2.67, 2.7, 2.71, 2.74, 2.76, 2.77, 2.8, 2.92, 3.12, 3.27]}, "next_atom_beyond_those_A": 3.75, "Voronoi_volume_A3": 14.4, "from_the_nearest_Ru_site_A": 0.08, "Bader_charge_e": 1.59}, "over_the_lowest_form_eV": {"r²SCAN": 0.0}}], "lowest_form_over_the_lowest_state_of_Mg_here_eV": {"r²SCAN": 0.0, "PBEsol": 0.0, "RPBE": 0.0}}, {"defect": "Mg in place of Ru, with one Ru vacancy", "searched": {"PET-MAD": {"starts": 267, "forms": 246, "paths": 852}, "r²SCAN": {"forms": 26, "paths": 22, "further_tops_looked_at": 38}}, "forms": [{"form": "A", "Mg": {"height_A": 0.71, "neighbours_A": {"Ru": [2.58, 2.62, 2.65, 2.72, 2.74, 2.78, 2.8, 2.81, 2.82, 3.05, 3.08]}, "next_atom_beyond_those_A": 3.49, "Voronoi_volume_A3": 16.6, "from_the_nearest_Ru_site_A": 0.41, "Bader_charge_e": 1.59}, "emptiest_Ru_site_before_it_was_emptied": {"height_A": 1.34, "neighbours_A": {"Ru": [2.57, 2.58, 2.58, 2.63, 2.67, 2.67, 2.68, 2.69, 2.69, 2.7, 2.85, 3.11]}, "next_atom_beyond_those_A": 3.41, "Voronoi_volume_A3": 13.7}, "nearest_atom_to_that_site_now_A": 2.18, "Mg_to_that_A": 2.18, "over_the_lowest_form_eV": {"r²SCAN": 0.0}}, {"form": "B", "Mg": {"height_A": 0.43, "neighbours_A": {"Ru": [2.61, 2.62, 2.68, 2.69, 2.73, 2.78, 2.8, 2.95, 3.0, 3.06, 3.07, 3.14]}, "next_atom_beyond_those_A": 3.51, "Voronoi_volume_A3": 17.0, "from_the_nearest_Ru_site_A": 0.41, "Bader_charge_e": 1.59}, "emptiest_Ru_site_before_it_was_emptied": {"height_A": 0.72, "neighbours_A": {"Ru": [2.52, 2.57, 2.61, 2.64, 2.65, 2.65, 2.66, 2.67, 2.7, 2.72, 2.99, 3.11]}, "next_atom_beyond_those_A": 3.41, "Voronoi_volume_A3": 13.7}, "nearest_atom_to_that_site_now_A": 2.12, "Mg_to_that_A": 2.12, "over_the_lowest_form_eV": {"r²SCAN": 0.08}}, {"form": "C", "Mg": {"height_A": 1.83, "neighbours_A": {"Ru": [2.6, 2.62, 2.62, 2.75, 2.76, 2.78, 2.79, 2.81, 2.93, 2.95, 2.95]}, "next_atom_beyond_those_A": 3.57, "Voronoi_volume_A3": 16.6, "from_the_nearest_Ru_site_A": 0.3, "Bader_charge_e": 1.59}, "emptiest_Ru_site_before_it_was_emptied": {"height_A": 1.34, "neighbours_A": {"Ru": [2.57, 2.58, 2.58, 2.63, 2.67, 2.67, 2.68, 2.69, 2.69, 2.7, 2.85, 3.11]}, "next_atom_beyond_those_A": 3.41, "Voronoi_volume_A3": 13.7}, "nearest_atom_to_that_site_now_A": 2.29, "Mg_to_that_A": 2.29, "over_the_lowest_form_eV": {"r²SCAN": 0.1}}, {"form": "D", "Mg": {"height_A": 0.03, "neighbours_A": {"Ru": [2.57, 2.61, 2.61, 2.69, 2.7, 2.72, 2.75, 2.78, 2.79, 2.94, 2.97]}, "next_atom_beyond_those_A": 3.48, "Voronoi_volume_A3": 15.5, "from_the_nearest_Ru_site_A": 0.14, "Bader_charge_e": 1.58}, "emptiest_Ru_site_before_it_was_emptied": {"height_A": 0.72, "neighbours_A": {"Ru": [2.52, 2.57, 2.61, 2.64, 2.65, 2.65, 2.66, 2.67, 2.7, 2.72, 2.99, 3.11]}, "next_atom_beyond_those_A": 3.41, "Voronoi_volume_A3": 13.7}, "nearest_atom_to_that_site_now_A": 2.48, "Mg_to_that_A": 2.52, "over_the_lowest_form_eV": {"r²SCAN": 0.31}}, {"form": "E", "Mg": {"height_A": 0.6, "neighbours_A": {"Ru": [2.56, 2.58, 2.66, 2.67, 2.72, 2.75, 2.81, 2.84, 2.85, 2.91, 2.93]}, "next_atom_beyond_those_A": 3.42, "Voronoi_volume_A3": 15.8, "from_the_nearest_Ru_site_A": 0.19, "Bader_charge_e": 1.58}, "emptiest_Ru_site_before_it_was_emptied": {"height_A": 0.0, "neighbours_A": {"Ru": [2.58, 2.58, 2.61, 2.61, 2.65, 2.65, 2.71, 2.71, 2.78, 2.78, 2.85, 2.85]}, "next_atom_beyond_those_A": 3.63, "Voronoi_volume_A3": 13.7}, "nearest_atom_to_that_site_now_A": 2.42, "Mg_to_that_A": 2.49, "over_the_lowest_form_eV": {"r²SCAN": 0.35}}, {"form": "F", "Mg": {"height_A": 0.63, "neighbours_A": {"Ru": [2.58, 2.6, 2.62, 2.68, 2.68, 2.71, 2.72, 2.73, 2.77, 2.84, 2.91, 3.01]}, "next_atom_beyond_those_A": 3.73, "Voronoi_volume_A3": 14.4, "from_the_nearest_Ru_site_A": 0.12, "Bader_charge_e": 1.58}, "emptiest_Ru_site_before_it_was_emptied": {"height_A": 1.34, "neighbours_A": {"Ru": [2.57, 2.58, 2.58, 2.63, 2.67, 2.67, 2.68, 2.69, 2.69, 2.7, 2.85, 3.11]}, "next_atom_beyond_those_A": 3.41, "Voronoi_volume_A3": 13.7}, "nearest_atom_to_that_site_now_A": 2.35, "Mg_to_that_A": 3.39, "over_the_lowest_form_eV": {"r²SCAN": 0.44}}, {"form": "G", "Mg": {"height_A": 0.65, "neighbours_A": {"Ru": [2.59, 2.61, 2.61, 2.66, 2.69, 2.7, 2.72, 2.75, 2.77, 2.82, 2.92, 3.02]}, "next_atom_beyond_those_A": 3.39, "Voronoi_volume_A3": 14.3, "from_the_nearest_Ru_site_A": 0.1, "Bader_charge_e": 1.59}, "emptiest_Ru_site_before_it_was_emptied": {"height_A": 0.0, "neighbours_A": {"Ru": [2.58, 2.58, 2.61, 2.61, 2.65, 2.65, 2.71, 2.71, 2.78, 2.78, 2.85, 2.85]}, "next_atom_beyond_those_A": 3.63, "Voronoi_volume_A3": 13.7}, "nearest_atom_to_that_site_now_A": 2.44, "Mg_to_that_A": 4.1, "over_the_lowest_form_eV": {"r²SCAN": 0.49}}], "lowest_form_over_the_lowest_state_of_Mg_here_eV": {"r²SCAN": 1.61, "PBEsol": 1.78, "RPBE": 1.51}, "main_hops": [{"hop": 1, "between_forms": ["D", "E"], "atoms_that_move_A": [["Mg", 2.36]], "Mg_at_the_top": {"height_A": 0.28, "neighbours_A": {"Ru": [2.41, 2.52, 2.52, 2.53]}, "next_atom_beyond_those_A": 2.86, "Voronoi_volume_A3": 17.4, "Bader_charge_e": 1.58}, "top_over_its_two_ends_eV": {"r²SCAN": [0.63, 0.59]}, "top_over_the_lowest_form_eV": {"r²SCAN": 0.94}}, {"hop": 2, "between_forms": ["one that isn't listed", "G"], "atoms_that_move_A": [["Ru", 2.47]], "Ru_at_the_top": {"height_A": 0.28, "neighbours_A": {"Ru": [2.41, 2.49, 2.51, 2.55, 2.75, 2.97, 2.99, 2.99]}, "next_atom_beyond_those_A": 3.18, "Voronoi_volume_A3": 16.7, "Bader_charge_e": 0.05}, "top_over_the_lowest_form_eV": {"r²SCAN": 1.53}}, {"hop": 3, "between_forms": ["one that isn't listed", "one that isn't listed"], "atoms_that_move_A": [["Ru", 2.55]], "Ru_at_the_top": {"height_A": 0.01, "neighbours_A": {"Ru": [2.46, 2.48, 2.53, 2.53, 2.55, 2.62, 2.78, 2.79]}, "next_atom_beyond_those_A": 3.42, "Voronoi_volume_A3": 16.2, "Bader_charge_e": 0.11, "moment_muB": 0.48}, "top_over_the_lowest_form_eV": {"r²SCAN": 1.55}}, {"hop": 4, "between_forms": ["one that isn't listed", "one that isn't listed"], "atoms_that_move_A": [["Ru", 2.43]], "Ru_at_the_top": {"height_A": 0.26, "neighbours_A": {"Ru": [2.39, 2.49, 2.55, 2.56, 2.77, 3.0, 3.01, 3.02]}, "next_atom_beyond_those_A": 3.18, "Voronoi_volume_A3": 16.8, "Bader_charge_e": 0.06}, "top_over_the_lowest_form_eV": {"r²SCAN": 1.57}}, {"hop": 5, "between_forms": ["F", "G"], "atoms_that_move_A": [["Ru", 2.33]], "Ru_at_the_top": {"height_A": 0.7, "neighbours_A": {"Ru": [2.51, 2.52, 2.57, 2.6, 2.77, 2.87, 2.88, 2.91]}, "next_atom_beyond_those_A": 3.17, "Voronoi_volume_A3": 17.2, "Bader_charge_e": 0.06}, "top_over_its_two_ends_eV": {"r²SCAN": [1.18, 1.14]}, "top_over_the_lowest_form_eV": {"r²SCAN": 1.62}}], "lowest_route_along_[1-100]": {"hops_in_a_repeat": 23, "repeat_A": {"[1-100]": 2.34, "[11-2-6]": 4.47}, "highest_hop": 5, "migration_barrier_eV": {"r²SCAN": 1.62, "PBEsol": 1.65, "RPBE": 1.5}}, "lowest_route_along_[11-2-6]": {"hops_in_a_repeat": 23, "repeat_A": {"[1-100]": 2.34, "[11-2-6]": 4.47}, "highest_hop": 5, "migration_barrier_eV": {"r²SCAN": 1.62, "PBEsol": 1.65, "RPBE": 1.5}}}, {"defect": "Mg as an interstitial, or on a site beside an interstitial Ru atom", "not_calculated": "The learned potential put this defect's forms, and any routes that it found, over 1 eV above another's."}], "result": {"in the perfect crystal": {"carried_in_r²SCAN_by": "Mg in place of Ru, with one Ru vacancy", "activation_energy_eV": {"r²SCAN": 4.9, "PBEsol": 5.16, "RPBE": 4.54}}, "along [1-100]": {"carried_in_r²SCAN_by": "Mg in place of Ru, with one Ru vacancy", "activation_energy_eV": {"r²SCAN": 3.24, "PBEsol": 3.43, "RPBE": 3.01}}, "along [11-2-6]": {"carried_in_r²SCAN_by": "Mg in place of Ru, with one Ru vacancy", "activation_energy_eV": {"r²SCAN": 3.24, "PBEsol": 3.43, "RPBE": 3.01}}, "easiest_top_over_the_lowest_state_in_the_perfect_crystal_eV": {"r²SCAN": 2.63, "PBEsol": 2.8, "RPBE": 2.45}, "easiest_direction_less_the_perfect_crystal_eV": {"r²SCAN": -1.66, "PBEsol": -1.73, "RPBE": -1.53}, "with_the_segregation_energy_counted": {"about": "That difference plus the segregation energy is the change in the activation energy of the flux of Mg, while it's dilute and in equilibrium with the perfect crystal. A strongly bound one soon fills its sites, and then gains less.", "easiest_direction_less_the_perfect_crystal_eV": {"r²SCAN": -2.27, "PBEsol": -2.36, "RPBE": -2.08}, "agreement": "The methods agree on the sign. In r²SCAN, PBEsol and RPBE that flux has a lower activation energy along the boundary. They span 0.28 eV, or 12% of the largest."}, "log10_rates": {"about": "The common logarithm of (kT/h) exp(−E/kT), per second, with that activation energy as E. The prefactor is assumed, and entropies and correlation are left out, so it may be off by a few powers of ten.", "at_100_C": {"easiest direction": {"r²SCAN": -30.9, "PBEsol": -33.4, "RPBE": -27.8, "spread": 5.6}, "perfect crystal": {"r²SCAN": -53.3, "PBEsol": -56.8, "RPBE": -48.4, "spread": 8.4}}, "at_400_C": {"easiest direction": {"r²SCAN": -11.1, "PBEsol": -12.5, "RPBE": -9.4, "spread": 3.1}, "perfect crystal": {"r²SCAN": -23.5, "PBEsol": -25.5, "RPBE": -20.8, "spread": 4.7}}}}, "structures": {"of": "Mg in place of Ru, with one Ru vacancy, at the boundary, relaxed in r²SCAN", "cell_A": [[9.3673, 0.0, 0.0], [-4.6836, 8.9433, 0.0], [0.0, 0.0, 25.8807]], "boundary_at_z_A": 12.94, "symbols": "Ru Ru Ru Ru Ru Ru Ru Ru Ru Ru Ru Ru Ru Ru Ru Ru Ru Ru Ru Ru Ru Ru Ru Ru Ru Ru Ru Ru Ru Ru Ru Ru Ru Ru Ru Ru Ru Ru Ru Ru Ru Ru Ru Ru Ru Ru Ru Ru Ru Ru Ru Ru Ru Ru Ru Ru Ru Ru Ru Ru Ru Ru Ru Ru Ru Ru Ru Ru Ru Ru Ru Ru Ru Ru Ru Ru Ru Ru Ru Ru Ru Ru Ru Ru Ru Ru Ru Ru Ru Ru Ru Ru Ru Ru Ru Ru Ru Ru Ru Ru Ru Ru Ru Ru Ru Ru Ru Ru Ru Ru Ru Ru Ru Ru Ru Ru Ru Ru Ru Ru Ru Ru Ru Ru Ru Ru Ru Ru Ru Ru Ru Ru Ru Ru Ru Ru Ru Ru Ru Ru Ru Ru Ru Ru Ru Ru Ru Ru Ru Ru Ru Ru Ru Ru Ru Ru Ru Ru Mg", "lowest_form_A": [[2.34, 2.52, 0.0], [1.03, 0.38, 0.72], [0.16, 2.82, 1.34], [3.35, 0.81, 1.94], [1.33, 0.81, 23.94], [-0.16, 2.82, 24.54], [3.65, 0.38, 25.16], [0.0, 6.99, 0.0], [-1.31, 4.85, 0.72], [-2.18, 7.29, 1.34], [1.01, 5.28, 1.94], [-1.01, 5.28, 23.94], [-2.5, 7.29, 24.54], [1.31, 4.85, 25.16], [7.02, 2.52, 0.0], [5.72, 0.38, 0.72], [4.84, 2.82, 1.34], [8.03, 0.81, 1.94], [6.02, 0.81, 23.94], [4.53, 2.82, 24.54], [8.33, 0.38, 25.16], [4.68, 6.99, 0.0], [3.38, 4.85, 0.72], [2.5, 7.29, 1.34], [5.69, 5.28, 1.94], [3.68, 5.28, 23.94], [2.18, 7.29, 24.54], [5.99, 4.85, 25.16], [2.5, 3.22, 2.61], [0.97, 1.2, 3.25], [0.19, 3.65, 3.89], [3.31, 1.61, 4.54], [2.53, 4.06, 5.19], [0.97, 2.03, 5.84], [2.52, -0.01, 6.48], [3.31, 2.41, 7.11], [0.19, 0.39, 7.75], [0.97, 2.83, 8.4], [2.53, 0.79, 9.08], [-1.37, 3.25, 9.69], [0.16, 1.23, 10.33], [1.07, 3.62, 10.98], [2.53, 1.6, 11.63], [0.0, 1.98, 12.9], [1.34, 4.09, 13.7], [2.17, 1.65, 14.3], [-1.0, 3.69, 14.91], [-0.15, 1.25, 15.53], [1.37, 3.28, 16.2], [2.15, 0.82, 16.83], [-0.96, 2.87, 17.46], [-0.19, 0.42, 18.12], [1.37, 2.45, 18.77], [2.16, 0.0, 19.41], [-0.97, 2.04, 20.04], [2.15, 4.07, 20.69], [1.37, 1.63, 21.34], [-0.19, 3.66, 21.99], [3.71, 1.2, 22.63], [2.18, 3.23, 23.27], [0.16, 7.7, 2.61], [-1.37, 5.66, 3.25], [-2.15, 8.12, 3.89], [0.96, 6.08, 4.55], [0.18, 8.53, 5.19], [-1.37, 6.5, 5.84], [0.18, 4.47, 6.5], [0.97, 6.89, 7.11], [-2.16, 4.87, 7.76], [-1.36, 7.3, 8.41], [0.19, 5.27, 9.08], [-3.74, 7.75, 9.68], [-2.23, 5.75, 10.3], [-1.31, 8.07, 11.01], [-3.67, 8.59, 12.21], [-2.46, 6.5, 13.03], [-1.03, 8.58, 13.63], [-0.17, 6.14, 14.25], [-3.37, 8.14, 14.9], [-2.52, 5.71, 15.54], [-0.98, 7.76, 16.17], [-0.19, 5.32, 16.8], [-3.32, 7.32, 17.47], [-2.53, 4.89, 18.13], [-0.97, 6.92, 18.77], [-0.19, 4.48, 19.41], [-3.31, 6.51, 20.04], [-0.19, 8.54, 20.69], [-0.97, 6.1, 21.34], [-2.53, 8.13, 21.99], [1.37, 5.68, 22.63], [-0.16, 7.7, 23.27], [7.18, 3.22, 2.61], [5.65, 1.2, 3.25], [4.87, 3.65, 3.89], [7.99, 1.62, 4.54], [7.21, 4.05, 5.19], [5.65, 2.02, 5.84], [7.21, -0.01, 6.47], [7.99, 2.43, 7.14], [4.87, 0.38, 7.76], [5.65, 2.83, 8.41], [7.21, 0.8, 9.06], [3.34, 3.24, 9.71], [4.85, 1.19, 10.33], [5.66, 3.62, 10.97], [7.15, 1.62, 11.7], [3.36, 4.08, 12.21], [4.74, 1.95, 12.9], [6.0, 4.09, 13.6], [6.89, 1.69, 14.3], [3.7, 3.68, 14.86], [4.53, 1.25, 15.54], [6.05, 3.28, 16.19], [6.83, 0.83, 16.82], [3.72, 2.86, 17.47], [4.5, 0.42, 18.12], [6.06, 2.45, 18.77], [6.84, 0.01, 19.41], [3.71, 2.04, 20.04], [6.84, 4.07, 20.68], [6.06, 1.63, 21.34], [4.49, 3.66, 21.99], [8.4, 1.2, 22.63], [6.87, 3.23, 23.27], [4.84, 7.7, 2.61], [3.31, 5.67, 3.25], [2.53, 8.12, 3.89], [5.65, 6.09, 4.54], [4.87, 8.53, 5.19], [3.31, 6.49, 5.83], [4.86, 4.46, 6.47], [5.65, 6.9, 7.11], [2.53, 4.86, 7.75], [3.31, 7.31, 8.39], [4.86, 5.28, 9.07], [0.97, 7.72, 9.72], [2.51, 5.7, 10.32], [3.34, 8.11, 11.0], [4.87, 6.09, 11.58], [1.01, 8.52, 12.18], [2.25, 6.4, 12.9], [3.62, 8.57, 13.64], [4.49, 6.13, 14.23], [1.33, 8.15, 14.87], [2.17, 5.73, 15.55], [3.7, 7.75, 16.17], [4.49, 5.3, 16.81], [1.37, 7.33, 17.47], [2.15, 4.89, 18.12], [3.71, 6.92, 18.77], [4.5, 4.48, 19.4], [1.37, 6.51, 20.04], [4.5, 8.54, 20.69], [3.72, 6.1, 21.34], [2.15, 8.13, 21.99], [6.05, 5.68, 22.63], [4.53, 7.7, 23.27], [-1.05, 4.41, 12.23]], "top_of_the_easiest_route_A": [[2.34, 2.52, 0.0], [1.03, 0.38, 0.72], [0.16, 2.82, 1.34], [3.35, 0.81, 1.94], [1.33, 0.81, 23.94], [-0.16, 2.82, 24.54], [3.65, 0.38, 25.16], [0.0, 6.99, 0.0], [-1.31, 4.85, 0.72], [-2.18, 7.29, 1.34], [1.01, 5.28, 1.94], [-1.01, 5.28, 23.94], [-2.5, 7.29, 24.54], [1.31, 4.85, 25.16], [7.02, 2.52, 0.0], [5.72, 0.38, 0.72], [4.84, 2.82, 1.34], [8.03, 0.81, 1.94], [6.02, 0.81, 23.94], [4.53, 2.82, 24.54], [8.33, 0.38, 25.16], [4.68, 6.99, 0.0], [3.38, 4.85, 0.72], [2.5, 7.29, 1.34], [5.69, 5.28, 1.94], [3.68, 5.28, 23.94], [2.18, 7.29, 24.54], [5.99, 4.85, 25.16], [2.5, 3.22, 2.61], [0.98, 1.18, 3.25], [0.2, 3.63, 3.89], [3.32, 1.6, 4.55], [2.54, 4.04, 5.19], [0.99, 2.0, 5.83], [2.55, -0.04, 6.48], [3.34, 2.4, 7.11], [0.22, 0.36, 7.75], [1.0, 2.8, 8.4], [2.57, 0.76, 9.05], [-1.33, 3.2, 9.66], [0.25, 1.18, 10.35], [1.05, 3.6, 10.97], [2.56, 1.55, 11.68], [0.17, 1.95, 12.86], [1.3, 4.17, 13.66], [2.13, 1.74, 14.34], [-1.06, 3.66, 14.91], [-0.18, 1.29, 15.52], [1.34, 3.35, 16.2], [2.1, 0.88, 16.84], [-1.0, 2.89, 17.45], [-0.22, 0.45, 18.13], [1.34, 2.48, 18.78], [2.13, 0.03, 19.41], [-0.99, 2.07, 20.05], [2.14, 4.1, 20.69], [1.36, 1.65, 21.34], [-0.2, 3.67, 21.99], [3.7, 1.22, 22.63], [2.18, 3.24, 23.27], [0.16, 7.69, 2.61], [-1.36, 5.66, 3.25], [-2.14, 8.11, 3.89], [0.98, 6.07, 4.54], [0.2, 8.51, 5.19], [-1.36, 6.47, 5.84], [0.2, 4.44, 6.47], [0.99, 6.87, 7.12], [-2.14, 4.84, 7.76], [-1.34, 7.27, 8.41], [0.22, 5.23, 9.07], [-3.68, 7.68, 9.71], [-2.17, 5.68, 10.34], [-1.34, 8.08, 11.0], [0.19, 6.1, 11.6], [-3.7, 8.51, 12.28], [-2.29, 6.52, 12.93], [-1.01, 8.77, 13.62], [-0.18, 6.19, 14.27], [-3.31, 8.21, 14.91], [-2.52, 5.74, 15.52], [-1.04, 7.79, 16.19], [-0.22, 5.33, 16.79], [-3.34, 7.36, 17.46], [-2.56, 4.91, 18.1], [-1.0, 6.94, 18.76], [-0.21, 4.5, 19.4], [-3.33, 6.53, 20.04], [-0.21, 8.56, 20.7], [-0.98, 6.11, 21.34], [-2.54, 8.14, 21.99], [1.36, 5.69, 22.63], [-0.16, 7.71, 23.27], [7.18, 3.22, 2.61], [5.66, 1.19, 3.26], [4.88, 3.64, 3.89], [8.01, 1.6, 4.54], [7.23, 4.03, 5.19], [5.67, 2.0, 5.84], [7.23, -0.04, 6.47], [8.02, 2.4, 7.13], [4.9, 0.36, 7.79], [5.69, 2.8, 8.41], [7.26, 0.76, 9.06], [3.36, 3.18, 9.74], [4.9, 1.15, 10.33], [5.68, 3.54, 11.02], [7.32, 1.51, 11.56], [3.4, 3.99, 12.26], [5.82, 1.75, 13.64], [5.84, 4.27, 13.57], [3.67, 3.74, 14.86], [4.41, 1.28, 15.67], [6.02, 3.29, 16.1], [6.81, 0.87, 16.82], [3.68, 2.92, 17.51], [4.46, 0.45, 18.13], [6.03, 2.48, 18.76], [6.82, 0.04, 19.38], [3.69, 2.06, 20.05], [6.82, 4.09, 20.68], [6.04, 1.64, 21.33], [4.48, 3.67, 21.99], [8.39, 1.21, 22.63], [6.86, 3.24, 23.27], [4.84, 7.69, 2.61], [3.32, 5.66, 3.25], [2.54, 8.11, 3.89], [5.66, 6.07, 4.54], [4.88, 8.51, 5.2], [3.33, 6.47, 5.84], [4.89, 4.43, 6.48], [5.68, 6.87, 7.12], [2.55, 4.83, 7.77], [3.34, 7.25, 8.41], [4.9, 5.22, 9.07], [1.0, 7.67, 9.69], [2.55, 5.64, 10.37], [3.4, 8.06, 10.98], [4.88, 6.0, 11.64], [1.1, 8.51, 12.24], [2.4, 6.43, 12.92], [3.35, 8.87, 13.56], [4.51, 6.33, 14.28], [1.27, 8.23, 14.88], [2.17, 5.78, 15.54], [3.68, 7.83, 16.2], [4.48, 5.34, 16.8], [1.34, 7.36, 17.47], [2.13, 4.93, 18.13], [3.69, 6.95, 18.76], [4.48, 4.51, 19.41], [1.35, 6.54, 20.04], [4.48, 8.56, 20.68], [3.7, 6.12, 21.34], [2.14, 8.14, 21.99], [6.05, 5.69, 22.63], [4.52, 7.71, 23.27], [-1.28, 4.05, 12.3]]}, "run_times": ["search for forms and paths on the learned potential PET-MAD, 16 runs (95 to 160 atoms): 1 to 3,198 s each on 8 vCPUs (AMD EPYC, Intel Xeon).", "search for forms and paths on the learned potential PET-MAD, 2 runs (159 to 161 atoms): 2,384 to 6,637 s each on 16 vCPUs (Intel Xeon).", "force constants on the learned potential PET-MAD, from which DFT's optimiser starts, 17 runs (159 to 160 atoms): 41 to 209 s each on 8 vCPUs (AMD EPYC, Intel Xeon).", "r²SCAN relaxations of forms, paths and saddles in the DFT code, 22 runs (159 to 160 atoms): 15 to 218 s each on one H100.", "r²SCAN single point, with a search for lower electronic states, in the DFT code, 14 runs (159 to 160 atoms): 59 to 82 s each on one H100.", "PBEsol stresses of the perfect crystal, for its lattice, in the DFT code (2 atoms): 13 s on 16 vCPUs (AMD EPYC).", "PBEsol single point, with a search for lower electronic states, in the DFT code, 4 runs (159 to 160 atoms): 27 to 31 s each on one H100.", "RPBE stresses of the perfect crystal, for its lattice, in the DFT code (2 atoms): 13 s on 16 vCPUs (AMD EPYC).", "RPBE single point, with a search for lower electronic states, in the DFT code, 5 runs (159 to 160 atoms): 29 to 50 s each on one H100.", "PBEsol single point, with a search for lower electronic states, in the DFT code (160 atoms): 29 s on one H200.", "r²SCAN relaxations of forms, paths and saddles in the DFT code, 8 runs (95 to 96 atoms): 200 to 786 s each on 8 vCPUs (AMD EPYC, AMD EPYC 9755).", "r²SCAN single point, with a search for lower electronic states, in the DFT code, 8 runs (95 to 96 atoms): 676 to 1,234 s each on 8 vCPUs (AMD EPYC, AMD EPYC 9755).", "PBEsol single point, with a search for lower electronic states, in the DFT code, 5 runs (95 to 96 atoms): 238 to 460 s each on 8 vCPUs (AMD EPYC, Intel Xeon).", "RPBE single point, with a search for lower electronic states, in the DFT code, 5 runs (95 to 96 atoms): 251 to 558 s each on 8 vCPUs (AMD EPYC, AMD EPYC 9755, Intel Xeon)."]}